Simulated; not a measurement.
{"formula": "CeGdPt6", "space_group": "P4/mmm", "property": "Bader charges", "method": {"name": "r²SCAN, with Bader's analysis of the density", "program": "our DFT code", "known_error": "In our tests on over 100 crystals, our DFT code's and VASP's mean charges of an element differed by 0.01 e in the median, and by about 0.3 e at most, in perchlorates, where our DFT code's match a calculation with all the electrons."}, "notes": ["Sites are numbered by element in the order of the structure's list, and are given only where an element's atoms differ by 0.05 e or more.", "A Bader charge is not an oxidation state: in a salt it's usually smaller, and in an alloy it also counts how the atoms share the space.", "Our own script averages the atoms' charges, and gives any maximum of the density on a bond between two like atoms of a non-metal or metalloid to those atoms.", "Electrons between the atoms, as in an electride, count as an atom's unless the density has a maximum there.", "The values leave out spin–orbit coupling.", "The remaining notes are on the crystal's structure and ground state.", "r²SCAN leaves the 4f electron of trivalent Ce at the Fermi level, which can make an insulator a metal. A partly filled 4f shell has several states in r²SCAN, and a calculation can end in one that is up to 0.1 eV per atom above the lowest.", "r²SCAN can choose the wrong magnetic order in a metal."], "caution": "The crystal's structure or ground state is in some doubt; see the notes after the results.", "structure": {"cell": {"a": 4.135, "c": 8.247}, "sites": [["Ce", "1a", 0, 0, 0], ["Gd", "1b", 0, 0, 0.5], ["Pt", "1c", 0.5, 0.5, 0], ["Pt", "1d", 0.5, 0.5, 0.5], ["Pt", "4i", 0, 0.5, 0.248]], "relaxed_in": "r²SCAN", "starting_structure": "a guess, made by putting other elements into another crystal's structure, and relaxing or resizing it with learned potentials"}, "values": {"mean_charges_e": {"Ce": 1.63, "Gd": 1.66, "Pt": -0.55}, "charges_of_unlike_sites_e": {"Pt1": -0.52, "Pt2": -0.58, "Pt3": -0.55}, "mean_basin_volumes_Å3": {"Ce": 15.5, "Gd": 14.0, "Pt": 18.6}}, "ground_state": {"method": "r²SCAN", "program": "our DFT code", "energy_above_hull_meV_per_atom": 0, "magnetic_order": "antiferromagnetic", "kind_of_order_is_decided_in_this_method": false}, "notes_on_the_results": {"notes": ["The remaining notes are on the crystal's structure and ground state.", "The magnetic order is undecided, since the lowest states are too close to rank with confidence."]}, "run_times": {"this_property": ["Our DFT code, r²SCAN single point with Bader charges (16 atoms, 288 k-points, spin-polarised): 61 s on 16 vCPUs (AMD EPYC)."]}}